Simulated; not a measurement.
{"formula": "Cs2PS5", "space_group": "P-1", "property": "band gap", "method": {"name": "HSE06, without phonons or spin–orbit coupling, but for the values that name the coupling", "program": "dft", "known_error": "In our tests on 150 semiconductors to which it gave 1 to 4 eV, HSE06 missed the measured gap by 0.3 eV on average, and was up to about 1 eV too narrow in ionic ones."}, "notes": ["Coordinates of k are in the reciprocal axes of the conventional cell."], "values": {"band_gap_eV": 3.24, "gap_type": "indirect, but nearly direct", "valence_top_at": "zone-boundary point k = (0.5, 0, 0.5)", "conduction_bottom_at": "Γ", "least_direct_gap_eV": 3.26, "least_direct_gap_at": "zone-boundary point k = (0, 0, 0.5)", "band_gap_with_spin_orbit_eV": 3.24}, "structure": {"cell": {"a": 7.073, "b": 7.157, "c": 9.692, "alpha": 87.45, "beta": 87.64, "gamma": 86.48}, "sites": [["Cs", "2i", 0.1903, 0.3472, 0.3553], ["Cs", "2i", 0.2268, 0.7812, 0.9717], ["P", "2i", 0.2529, 0.2857, 0.7755], ["S", "2i", 0.0292, 0.1664, 0.7042], ["S", "2i", 0.2669, 0.28, 0.984], ["S", "2i", 0.311, 0.5269, 0.6751], ["S", "2i", 0.4152, 0.8966, 0.4575], ["S", "2i", 0.4947, 0.908, 0.2554]], "relaxed_in": "r²SCAN+rVV10", "starting_structure": "a guess, made by putting other elements into another crystal's structure, and relaxing or resizing it with learned potentials"}, "ground_state": {"method": "r²SCAN+rVV10", "program": "dft", "energy_above_hull_meV_per_atom": 0, "band_gap_eV": 2.45, "magnetic_order": "none"}, "notes_on_the_results": {"notes": ["Spin–orbit coupling doesn't change the gap in r²SCAN on this structure, and so is taken not to change HSE06's."]}, "run_times": {"this_property": ["HSE06 single point with band energies (16 atoms, 24 k-points, bands at 5 k-points): 15 s on 32 vCPUs (Intel Xeon).", "r²SCAN single point (16 atoms, 24 k-points): 10 s on 4 vCPUs (AMD EPYC).", "r²SCAN single point (16 atoms, 90 k-points): 13 s on 16 vCPUs (Intel Xeon).", "r²SCAN single point with band energies, 3 runs (16 atoms, 24 k-points): from 6 s (bands at 15 k-points) to 13 s (bands at 89 k-points) on 16 vCPUs (Intel Xeon), summing to 31 s.", "r²SCAN+SOC single point with band energies (16 atoms, 24 k-points, with a search for the band edges over many further k-points): 24 s on 16 vCPUs (Intel Xeon).", "Together these used 27 vCPU-minutes.", "Of these, the runs added for a study of the band edges with spin–orbit coupling (methods run: r²SCAN, r²SCAN+SOC) used 19 vCPU-minutes.", "A calculation may also rest on runs that weren't added for it."]}}